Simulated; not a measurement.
{"subject": "Diffusion of the Ni interstitial along the coincidence interface of Si-terminated NiSi2(111) with N-terminated TiN(111)", "series": ["Interstitials diffusing along the coincidence interface of Si-terminated NiSi2(111) with N-terminated TiN(111), in which the moving element changes", "Diffusion of the Ni interstitial along interfaces of NiSi2 (fluorite), in which the liner or cap changes"], "method": "Plane-wave PAW r²SCAN, at a cutoff of 510 eV, with no spin–orbit coupling, zero-point energy, tunnelling or entropy. The periodic cell has 192 sites and one defect, 10.1 Å from its images. Its size is fixed, as are the atoms at its second interface, 16.2 Å away through the NiSi2 and 8.7 Å on the other side. The perfect crystal's cell has 96 sites, and meshes that are about as dense. A learned potential proposed the defect's forms and the hops between them, some of several atoms at once, from 4.5 Å into the NiSi2, where heights are negative, to 1.0 Å beyond the interface. An optimiser of ours then relaxed on r²SCAN's forces the forms that might be lowest, and the forms and saddles of the lowest routes, aiming at 0.03 eV/Å, on 4 k-points and with a Gaussian smearing of 0.25 eV. Those runs had no spin. Hops in which atoms pass from site to site in a ring round the cell, or that take an antisite about half its width from the rest of the defect, were left out. Each relaxed hop was traced from end to end, in steps that move no atom by more than about 1 Å, so a short one may have no points but its ends and its top. No frequencies were calculated. Each energy is a single point on 27 k-points, with a search for lower electronic states, extrapolated from a smearing of 0.15 eV. There the program solves a few k-points and interpolates to the rest, and the search's trials take a coarser mesh. The other methods are such single points on r²SCAN's deciding structures, on 27 k-points, scaled to their own volume of NiSi2: PBEsol (480 eV, lengths × 1.0007) and RPBE (480 eV, lengths × 1.0174). Lengths, charges and moments are r²SCAN's. A route is a chain of hops that carries the defect on without end, at least partly along the named direction, and its migration barrier is its highest point over that defect's lowest form. Forms with Ni on the other element's site, beside an extra atom of that, were sought too, and a barrier counts from one if it's lowest. Hops to them weren't sought systematically, though any that turned up count, and that atom wasn't followed away. The clean interface has the crystal's composition, and a strongly bound defect may mean that a real one doesn't. Each migration barrier counts from the lowest state in its own cell, so where the interface binds the mover it can have a higher one than the crystal and still carry more.", "known_errors": "In random cases without a gap, a second search, twice as hard and on another potential, changed the easiest direction's value by 0.03 eV on average (2% of the mean value), and by over 0.1 eV in 4 of 32, and the other direction's by 0.02 eV on average (1% of the mean value), and by over 0.1 eV in 3 of 32. In tests, mostly of metals' grain boundaries, a new search in a cell of about twice the area changed the easiest direction's value by 0.15 eV on average (8% of the mean value), and by over 0.1 eV in 7 of 12, and the other direction's by 0.13 eV on average (6% of the mean value), and by over 0.1 eV in 3 of 11. One ordered boundary or interface at 0 K isn't a real one, which is more disordered and has many routes. ", "lab_check": "This sort missed its lab check, of activation energies along wires' interfaces. Differences between liners or caps were off by 0.39 eV, or 128% of their measured size. Real liners and caps are often amorphous, and ours are crystals.", "clean_interface": {"method": "r²SCAN", "surface_cells_of_wire_and_partner": [7, 12], "angle_between_their_shortest_lattice_vectors_deg": 10.9, "wire_strain_percent": 0, "partner_principal_strains_percent": [-2.8, -2.8], "wire_thickness_A": 16.2, "partner_thickness_A": 8.8, "wire_atoms_in_a_full_layer": 21, "wire_atoms_added_at_the_interface": 3, "wires_outer_layers": [{"atoms": 24, "spacing_from_the_partners_first_layer_A": 2.59}], "pairs_across_the_interface": {"Ni-N": {"shortest_A": 3.07}, "Ni-Ti": {"shortest_A": 3.98}, "Si-N": {"shortest_A": 1.75, "within_2.18_A": {"pairs_per_nm2": 18.2, "mean_A": 1.8}}, "Si-Ti": {"shortest_A": 2.71, "within_3.25_A": {"pairs_per_nm2": 17.1, "mean_A": 2.85}}}, "a_layer_of_the_wire": "It has 3 planes, over which its values are means. The outermost plane is 1.34 Å from the partner's first layer.", "work_of_parting_one_layer_within_the_wire_J_m2": 2.46, "doubts": ["Some of these results are doubtful; see the notes after them."], "found_by": "learned potentials' searches over translations and the number of the wire's formula units, with the lowest forms relaxed in r²SCAN. The orientation and termination were chosen, and the interface was kept sharp.", "antisites": "The clean interface already has Si on a site of the crystal's Ni (1.7 Å from the plane) and Ni on a site of the crystal's Si (4.1 Å from the plane). Sites here are named by their atoms in the clean cell. So a guest or vacancy in such an atom's place is really on the other sublattice, and its binding includes that antisite's removal, while the other element in its place restores the crystal's order.", "notes_on_the_results": {"doubts": ["At this strain the bare N-terminated face is metastable. "]}}, "doubts": ["Some of these results are doubtful; see the notes after them."], "in_the_perfect_crystal": [{"defect": "the Ni interstitial", "searched": {"PET-MAD": {"starts": 144, "forms": 6, "paths": 185}, "r²SCAN": {"forms": 6, "paths": 1}}, "forms": [{"form": "A", "atoms_between_sites": ["Ni"], "Ni_atom_farthest_off_a_site": {"neighbours_A": {"Si": [2.4, 2.4, 2.41, 2.41, 2.41, 2.41, 2.42, 2.42], "Ni": [2.71, 2.71, 2.71, 2.71, 2.72, 2.73]}, "next_atom_beyond_those_A": 4.46, "Voronoi_volume_A3": 10.6, "from_the_nearest_Ni_site_A": 2.68, "Bader_charge_e": -0.13}, "host_atoms_well_off_their_sites": 1, "over_the_lowest_form_eV": {"r²SCAN": 0.0}}, {"form": "B", "antisites": ["Ni on Si"], "atoms_between_sites": ["Si"], "Ni_atom_farthest_off_a_site": {"neighbours_A": {"Si": [2.14, 2.35, 2.35, 2.35], "Ni": [2.31, 2.56, 2.56, 2.56]}, "next_atom_beyond_those_A": 3.06, "Voronoi_volume_A3": 12.9, "from_the_nearest_Ni_site_A": 1.98, "Bader_charge_e": -0.4}, "host_atoms_well_off_their_sites": 2, "over_the_lowest_form_eV": {"r²SCAN": 1.45}}, {"form": "C", "antisites": ["Ni on Si", "Si on Ni"], "atoms_between_sites": ["Ni"], "Ni_atom_farthest_off_a_site": {"neighbours_A": {"Si": [2.28, 2.28, 2.29, 2.3, 2.49, 2.5, 2.57], "Ni": [2.48, 2.54, 2.69, 2.7, 2.78, 2.79]}, "next_atom_beyond_those_A": 3.15, "Voronoi_volume_A3": 10.5, "from_the_nearest_Ni_site_A": 2.4, "Bader_charge_e": -0.3}, "host_atoms_well_off_their_sites": 3, "over_the_lowest_form_eV": {"r²SCAN": 1.47}}, {"form": "D", "antisites": ["Ni on Si", "Si on Ni"], "atoms_between_sites": ["Ni"], "Ni_atom_farthest_off_a_site": {"neighbours_A": {"Si": [2.16, 2.27, 2.28, 2.31, 2.47, 2.67, 2.68, 2.76], "Ni": [2.43, 2.56, 2.57]}, "next_atom_beyond_those_A": 3.03, "Voronoi_volume_A3": 10.6, "from_the_nearest_Ni_site_A": 2.25, "Bader_charge_e": -0.47}, "host_atoms_well_off_their_sites": 3, "over_the_lowest_form_eV": {"r²SCAN": 1.68}}, {"form": "E", "antisites": ["Ni on Si", "Ni on Si", "Si on Ni"], "atoms_between_sites": ["Si"], "Ni_atom_farthest_off_a_site": {"neighbours_A": {"Si": [2.25, 2.52, 2.52, 2.65, 2.65, 2.67, 2.68], "Ni": [2.5, 2.51, 2.51]}, "next_atom_beyond_those_A": 3.42, "Voronoi_volume_A3": 13.8, "from_the_nearest_Ni_site_A": 2.27, "Bader_charge_e": -0.13}, "host_atoms_well_off_their_sites": 4, "over_the_lowest_form_eV": {"r²SCAN": 3.0}}, {"form": "F", "atoms_between_sites": ["Ni", "Ni"], "Ni_atom_farthest_off_a_site": {"neighbours_A": {"Si": [2.37, 2.37, 2.39, 2.39, 2.41, 2.41, 2.42, 2.43], "Ni": [2.66, 2.68, 2.7, 2.72, 2.75]}, "next_atom_beyond_those_A": 3.82, "Voronoi_volume_A3": 10.6, "from_the_nearest_Ni_site_A": 2.68, "Bader_charge_e": -0.23}, "host_atoms_well_off_their_sites": 2, "over_the_lowest_form_eV": {"r²SCAN": 3.05}}], "main_hops": [{"hop": 1, "between_forms": ["A", "B"], "atoms_that_move_A": [["Ni", 2.24], ["Si", 1.77]], "Ni_at_the_top": {"neighbours_A": {"Si": [2.15, 2.24, 2.24, 2.37], "Ni": [2.35, 2.4, 2.41]}, "next_atom_beyond_those_A": 3.03, "Voronoi_volume_A3": 12.7, "Bader_charge_e": -0.5}, "top_over_its_two_ends_eV": {"r²SCAN": [1.69, 0.24]}, "top_over_the_lowest_form_eV": {"r²SCAN": 1.69}}], "lowest_route_in_any_direction": {"hops_in_a_repeat": 2, "repeat_A": 3.8, "highest_hop": 1, "migration_barrier_eV": {"r²SCAN": 1.69, "PBEsol": 1.6, "RPBE": 1.4}}}], "at_the_interface": [{"defect": "the Ni interstitial", "searched": {"PET-MAD": {"starts": 360, "forms": 55, "paths": 1363}, "r²SCAN": {"forms": 18, "paths": 9, "further_tops_looked_at": 8}}, "forms": [{"form": "A", "atoms_between_sites": ["Ni"], "Ni_atom_farthest_off_a_site": {"height_A": -1.11, "neighbours_A": {"N": [2.02], "Si": [2.19, 2.21, 2.35, 2.43, 2.46, 2.49], "Ni": [2.47]}, "next_atom_beyond_those_A": 2.73, "Voronoi_volume_A3": 11.0, "from_the_nearest_Ni_site_A": 2.3, "Bader_charge_e": -0.31}, "host_atoms_well_off_their_sites": 1, "over_the_lowest_form_eV": {"r²SCAN": 0.0}}, {"form": "B", "atoms_between_sites": ["Ni"], "Ni_atom_farthest_off_a_site": {"height_A": -2.15, "neighbours_A": {"Si": [2.17, 2.22, 2.37, 2.38], "Ni": [2.32, 2.38, 2.41]}, "next_atom_beyond_those_A": 2.85, "Voronoi_volume_A3": 12.4, "from_the_nearest_Ni_site_A": 2.0, "Bader_charge_e": -0.49}, "host_atoms_well_off_their_sites": 1, "over_the_lowest_form_eV": {"r²SCAN": 0.08}}, {"form": "C", "atoms_between_sites": ["Ni"], "Ni_atom_farthest_off_a_site": {"height_A": -2.17, "neighbours_A": {"Si": [2.17, 2.22, 2.37, 2.39], "Ni": [2.32, 2.39, 2.41]}, "next_atom_beyond_those_A": 2.86, "Voronoi_volume_A3": 12.4, "from_the_nearest_Ni_site_A": 2.01, "Bader_charge_e": -0.47}, "host_atoms_well_off_their_sites": 1, "over_the_lowest_form_eV": {"r²SCAN": 0.15}}, {"form": "D", "antisites": ["Ni on Si"], "atoms_between_sites": ["Si"], "Ni_atom_farthest_off_a_site": {"height_A": -3.27, "neighbours_A": {"Si": [2.21, 2.34, 2.44, 2.44, 2.44], "Ni": [2.37, 2.45, 2.6, 2.67]}, "next_atom_beyond_those_A": 3.11, "Voronoi_volume_A3": 12.5, "from_the_nearest_Ni_site_A": 2.1, "Bader_charge_e": -0.31}, "host_atoms_well_off_their_sites": 2, "over_the_lowest_form_eV": {"r²SCAN": 0.2}}, {"form": "E", "antisites": ["Ni on Si"], "atoms_between_sites": ["Si"], "Ni_atom_farthest_off_a_site": {"height_A": -3.27, "neighbours_A": {"Si": [2.2, 2.33, 2.43, 2.44, 2.45], "Ni": [2.37, 2.45, 2.61, 2.67]}, "next_atom_beyond_those_A": 3.11, "Voronoi_volume_A3": 12.6, "from_the_nearest_Ni_site_A": 2.1, "Bader_charge_e": -0.32}, "host_atoms_well_off_their_sites": 2, "over_the_lowest_form_eV": {"r²SCAN": 0.22}}, {"form": "F", "antisites": ["Ni on Si"], "atoms_between_sites": ["Si"], "Ni_atom_farthest_off_a_site": {"height_A": -1.85, "neighbours_A": {"Si": [2.21, 2.34, 2.35, 2.46, 2.53, 2.53], "Ni": [2.38, 2.55], "N": [2.68]}, "next_atom_beyond_those_A": 3.48, "Voronoi_volume_A3": 12.3, "from_the_nearest_Ni_site_A": 2.12, "Bader_charge_e": -0.4}, "host_atoms_well_off_their_sites": 2, "over_the_lowest_form_eV": {"r²SCAN": 0.29}}, {"form": "G", "atoms_between_sites": ["Ni", "Si"], "Ni_atom_farthest_off_a_site": {"height_A": -2.33, "neighbours_A": {"Si": [2.15, 2.17, 2.18, 2.26, 2.55], "Ni": [2.41, 2.57, 2.72]}, "next_atom_beyond_those_A": 3.2, "Voronoi_volume_A3": 12.0, "from_the_nearest_Ni_site_A": 2.19, "Bader_charge_e": -0.83}, "host_atoms_well_off_their_sites": 2, "over_the_lowest_form_eV": {"r²SCAN": 0.3}}, {"form": "H", "atoms_between_sites": ["Ni", "Si"], "Ni_atom_farthest_off_a_site": {"height_A": -2.3, "neighbours_A": {"Si": [2.13, 2.2, 2.24, 2.29, 2.38], "Ni": [2.39, 2.51, 2.8]}, "next_atom_beyond_those_A": 3.2, "Voronoi_volume_A3": 12.1, "from_the_nearest_Ni_site_A": 2.14, "Bader_charge_e": -0.8}, "host_atoms_well_off_their_sites": 2, "over_the_lowest_form_eV": {"r²SCAN": 0.38}}, {"form": "I", "atoms_between_sites": ["Ni"], "Ni_atom_farthest_off_a_site": {"height_A": -0.2, "neighbours_A": {"N": [1.96, 1.97, 2.02]}, "next_atom_beyond_those_A": 2.27, "Voronoi_volume_A3": 10.7, "from_the_nearest_Ni_site_A": 2.44, "Bader_charge_e": 0.29}, "host_atoms_well_off_their_sites": 1, "over_the_lowest_form_eV": {"r²SCAN": 0.41}}, {"form": "J", "atoms_between_sites": ["Ni"], "Ni_atom_farthest_off_a_site": {"height_A": -1.13, "neighbours_A": {"N": [2.04], "Si": [2.13, 2.23, 2.29, 2.31], "Ni": [2.41]}, "next_atom_beyond_those_A": 2.68, "Voronoi_volume_A3": 11.1, "from_the_nearest_Ni_site_A": 2.24, "Bader_charge_e": -0.31}, "host_atoms_well_off_their_sites": 1, "over_the_lowest_form_eV": {"r²SCAN": 0.62}}, {"form": "K", "atoms_between_sites": ["Ni", "Si", "Si"], "Ni_atom_farthest_off_a_site": {"height_A": -2.32, "neighbours_A": {"Si": [2.09, 2.15, 2.22, 2.25]}, "next_atom_beyond_those_A": 2.53, "Voronoi_volume_A3": 12.3, "from_the_nearest_Ni_site_A": 2.42, "Bader_charge_e": -0.87}, "host_atoms_well_off_their_sites": 2, "over_the_lowest_form_eV": {"r²SCAN": 0.72}}, {"form": "L", "atoms_between_sites": ["Ni", "Si"], "Ni_atom_farthest_off_a_site": {"height_A": -2.21, "neighbours_A": {"Si": [2.14, 2.15, 2.16, 2.22], "Ni": [2.51, 2.58, 2.6]}, "next_atom_beyond_those_A": 3.11, "Voronoi_volume_A3": 12.7, "from_the_nearest_Ni_site_A": 2.29}, "host_atoms_well_off_their_sites": 2, "over_the_lowest_form_eV": {"r²SCAN": 0.73}}], "main_hops": [{"hop": 1, "between_forms": ["I", "J"], "atoms_that_move_A": [["Ni", 2.44]], "Ni_at_the_top": {"height_A": -0.7, "neighbours_A": {"N": [1.83]}, "next_atom_beyond_those_A": 2.22, "Voronoi_volume_A3": 11.7, "Bader_charge_e": -0.0}, "top_over_its_two_ends_eV": {"r²SCAN": [0.88, 0.67]}, "top_over_the_lowest_form_eV": {"r²SCAN": 1.29}}, {"hop": 2, "between_forms": ["J", "B"], "atoms_that_move_A": [["Ni", 2.54], ["Ni", 2.09]], "Ni_at_the_top": {"height_A": -1.2, "neighbours_A": {"Si": [2.12, 2.21], "N": [2.21]}, "next_atom_beyond_those_A": 2.46, "Voronoi_volume_A3": 11.7, "Bader_charge_e": -0.3}, "top_over_its_two_ends_eV": {"r²SCAN": [0.67, 1.21]}, "top_over_the_lowest_form_eV": {"r²SCAN": 1.29}}, {"hop": 3, "between_forms": ["K", "L"], "atoms_that_move_A": [["Ni", 2.38]], "Ni_at_the_top": {"height_A": -2.15, "neighbours_A": {"Si": [2.07, 2.18, 2.37, 2.53, 2.56], "Ni": [2.37, 2.42]}, "next_atom_beyond_those_A": 2.72, "Voronoi_volume_A3": 12.0, "Bader_charge_e": -0.59}, "top_over_its_two_ends_eV": {"r²SCAN": [0.57, 0.56]}, "top_over_the_lowest_form_eV": {"r²SCAN": 1.29}}, {"hop": 4, "between_forms": ["A", "G"], "atoms_that_move_A": [["Ni", 2.52], ["Si", 1.23]], "Ni_at_the_top": {"height_A": -1.06, "neighbours_A": {"N": [1.9], "Si": [2.23, 2.3, 2.39], "Ni": [2.42]}, "next_atom_beyond_those_A": 2.88, "Voronoi_volume_A3": 13.7, "Bader_charge_e": -0.01}, "top_over_its_two_ends_eV": {"r²SCAN": [1.3, 1.0]}, "top_over_the_lowest_form_eV": {"r²SCAN": 1.3}}], "lowest_route_along_[-101]": {"hops_in_a_repeat": 9, "repeat_A": {"[-101]": 1.9, "[1-21]": 9.89}, "highest_hop": 4, "migration_barrier_eV": {"r²SCAN": 1.3, "PBEsol": 1.09, "RPBE": 1.09}}, "lowest_route_along_[1-21]": {"hops_in_a_repeat": 9, "repeat_A": {"[-101]": 1.9, "[1-21]": 9.89}, "highest_hop": 4, "migration_barrier_eV": {"r²SCAN": 1.3, "PBEsol": 1.09, "RPBE": 1.09}}}], "result": {"in the perfect crystal": {"migration_barrier_eV": {"r²SCAN": 1.69, "PBEsol": 1.6, "RPBE": 1.4}}, "along [-101]": {"migration_barrier_eV": {"r²SCAN": 1.3, "PBEsol": 1.09, "RPBE": 1.09}}, "along [1-21]": {"migration_barrier_eV": {"r²SCAN": 1.3, "PBEsol": 1.09, "RPBE": 1.09}}, "segregation_energy_eV_negative_if_bound": {"r²SCAN": -1.55, "PBEsol": -1.4, "RPBE": -1.27}, "easiest_top_over_the_lowest_state_in_the_perfect_crystal_eV": {"r²SCAN": -0.25, "PBEsol": -0.31, "RPBE": -0.18}, "easiest_direction_less_the_perfect_crystal_eV": {"r²SCAN": -0.4, "PBEsol": -0.51, "RPBE": -0.32}, "agreement": "The methods agree on the sign. In r²SCAN, PBEsol and RPBE the migration barrier is lower along the interface. They span 0.19 eV, or 37% of the largest.", "with_the_segregation_energy_counted": {"about": "That difference plus the segregation energy is the change in the activation energy of the flux that this defect carries, while it's dilute and in equilibrium with the perfect crystal. A strongly bound one soon fills its sites, and then gains less. Another defect may carry more.", "easiest_direction_less_the_perfect_crystal_eV": {"r²SCAN": -1.95, "PBEsol": -1.9, "RPBE": -1.58}, "agreement": "The methods agree on the sign. In r²SCAN, PBEsol and RPBE that flux has a lower activation energy along the interface. They span 0.37 eV, or 19% of the largest."}, "log10_rates": {"about": "The common logarithm of (kT/h) exp(−E/kT), per second, with that migration barrier as E. The prefactor is assumed, and entropies and correlation are left out, so it may be off by a few powers of ten. It's for a defect that is already there.", "at_100_C": {"easiest direction": {"r²SCAN": -4.7, "PBEsol": -1.8, "RPBE": -1.8, "spread": 2.9}, "perfect crystal": {"r²SCAN": -9.9, "PBEsol": -8.7, "RPBE": -6.0, "spread": 3.9}}, "at_400_C": {"easiest direction": {"r²SCAN": 3.4, "PBEsol": 5.0, "RPBE": 5.0, "spread": 1.6}, "perfect crystal": {"r²SCAN": 0.5, "PBEsol": 1.2, "RPBE": 2.7, "spread": 2.2}}}}, "structures": {"of": "the Ni interstitial, at the interface, relaxed in r²SCAN", "cell_A": [[9.52, 3.2978, 0.0], [-7.616, 6.5957, 0.0], [-0.0159, -0.3525, 24.9285]], "interface_at_z_A": 12.46, "symbols": "Si Si Si Si Si Si Si Si Si Si Si Si Si Si Ti Ti Ti Ti Ti Ti Ti Ti Ti Ti Ti Ti N N N N N N N N N N N N Ni Ni Ni Ni Ni Ni Ni Si Si Si Si Si Si Si Si Si Si Si Si Si Si Si Si Si Si Si Si Si Si Si Si Si Si Si Si Si Si Si Si Si Si Si Si Si Si Si Si Si Si Si Si Si Si Si Si Si Si Si Si Si Si Si Si N N N N N N N N N N N N Ti Ti Ti Ti Ti Ti Ti Ti Ti Ti Ti Ti N N N N N N N N N N N N Ti Ti Ti Ti Ti Ti Ti Ti Ti Ti Ti Ti N N N N N N N N N N N N Si Si Ni Ni Ni Ni Ni Ni Ni Ni Ni Ni Ni Ni Ni Ni Ni Ni Ni Ni Ni Ni Ni Ni Ni Ni Ni Ni Ni Ni Ni Ni", "lowest_form_A": [[1.0, 1.16, 21.71], [-1.19, 4.04, 21.7], [-3.01, 7.75, 22.14], [2.37, 4.49, 21.7], [0.58, 7.6, 22.14], [6.54, 4.21, 22.14], [-4.98, 4.33, 21.5], [-1.14, 2.09, 23.43], [-3.08, 5.34, 23.52], [2.66, 2.15, 23.44], [0.7, 5.42, 23.44], [6.45, 2.12, 23.49], [4.48, 5.47, 23.52], [2.72, 8.74, 23.53], [-2.5, 2.22, 19.36], [-6.32, 5.46, 19.35], [0.31, 1.66, 19.23], [-0.45, 4.38, 19.2], [-3.35, 4.91, 19.34], [3.21, 0.94, 19.36], [2.29, 3.66, 19.22], [-1.45, 7.04, 19.39], [5.09, 3.2, 19.42], [4.21, 5.91, 19.36], [1.45, 6.53, 19.36], [8.03, 2.76, 19.42], [-0.89, 2.81, 20.39], [-4.71, 5.87, 20.61], [1.9, 2.04, 20.4], [1.16, 4.83, 20.39], [-1.69, 5.34, 20.52], [4.81, 1.48, 20.46], [3.75, 4.26, 20.56], [0.18, 7.63, 20.46], [6.7, 3.86, 20.46], [-3.79, 3.32, 20.61], [3.06, 7.09, 20.62], [0.1, 0.09, 20.56], [8.43, 3.16, 22.92], [-3.13, 3.18, 22.68], [-4.91, 6.49, 22.68], [0.74, 3.22, 22.9], [-1.25, 6.49, 22.94], [4.56, 3.31, 22.92], [2.63, 6.59, 22.68], [-4.93, 6.84, 0.06], [0.76, 3.56, 0.18], [-1.18, 6.81, 0.21], [4.53, 3.62, 0.2], [2.66, 6.91, 0.06], [8.42, 3.57, 0.19], [-3.09, 3.56, 0.06], [0.74, 1.38, 1.67], [-1.14, 4.67, 1.66], [-3.06, 7.94, 1.69], [2.65, 4.65, 1.65], [0.76, 7.97, 1.67], [6.44, 4.67, 1.66], [-4.97, 4.67, 1.74], [-3.09, 5.74, 3.27], [2.65, 2.44, 3.24], [0.76, 5.76, 3.22], [6.45, 2.45, 3.24], [4.56, 5.78, 3.26], [2.64, 9.06, 3.26], [-1.17, 2.46, 3.23], [-5.01, 6.89, 4.84], [0.74, 3.56, 4.77], [-1.16, 6.83, 4.81], [4.58, 3.56, 4.77], [2.62, 6.83, 4.79], [8.36, 3.55, 4.78], [-3.05, 3.55, 4.73], [-1.16, 4.59, 6.38], [-3.09, 7.95, 6.36], [2.67, 4.64, 6.3], [0.71, 7.9, 6.34], [6.52, 4.68, 6.38], [-5.04, 4.69, 6.39], [0.63, 1.42, 6.46], [-3.11, 5.77, 7.84], [2.67, 2.54, 7.93], [0.69, 5.74, 7.95], [6.42, 2.44, 7.89], [4.52, 5.73, 7.81], [2.6, 8.99, 7.9], [-1.31, 2.57, 10.55], [0.69, 3.59, 9.36], [-1.26, 6.88, 9.52], [4.58, 3.59, 9.48], [2.46, 6.71, 9.51], [8.28, 3.54, 9.4], [-3.06, 3.56, 9.14], [-5.11, 7.07, 9.54], [-1.44, 5.05, 11.4], [4.54, 1.51, 11.22], [2.29, 3.76, 12.2], [0.49, 7.79, 11.25], [6.52, 4.25, 11.43], [-5.02, 4.68, 10.42], [0.4, 1.6, 12.34], [-4.81, 5.97, 13.25], [-0.75, 2.56, 13.26], [-1.74, 5.39, 13.1], [4.76, 1.56, 13.0], [1.9, 2.22, 13.16], [1.16, 4.79, 13.17], [0.2, 7.67, 13.03], [3.76, 4.44, 13.06], [3.07, 7.14, 13.1], [0.23, 0.0, 13.15], [6.7, 3.84, 13.13], [-3.86, 3.18, 13.22], [-4.94, 4.36, 14.5], [-1.27, 0.99, 14.38], [-2.15, 3.72, 14.21], [-3.09, 6.5, 14.15], [1.73, 0.53, 14.52], [0.69, 3.29, 14.46], [-0.17, 5.98, 14.17], [3.63, 2.64, 14.35], [2.6, 5.47, 14.47], [1.61, 8.19, 14.39], [6.42, 2.09, 14.18], [5.47, 4.82, 14.41], [-3.36, 4.88, 15.56], [0.38, 1.58, 15.64], [-0.57, 4.36, 15.54], [-1.48, 7.07, 15.47], [3.33, 1.02, 15.59], [2.33, 3.78, 15.61], [1.34, 6.56, 15.59], [5.17, 3.18, 15.57], [4.21, 5.97, 15.65], [-6.27, 5.45, 15.65], [7.99, 2.67, 15.58], [-2.48, 2.12, 15.58], [-3.74, 3.21, 16.84], [0.09, -0.08, 16.87], [-0.88, 2.67, 16.82], [-1.82, 5.43, 16.75], [-4.63, 5.98, 16.85], [2.01, 2.13, 16.84], [1.04, 4.92, 16.81], [4.85, 1.56, 16.82], [3.9, 4.34, 16.85], [2.95, 7.11, 16.87], [0.11, 7.64, 16.83], [6.73, 3.76, 16.85], [-2.14, 3.81, 18.04], [1.66, 0.47, 18.06], [0.71, 3.24, 17.99], [-0.2, 6.02, 18.06], [-3.05, 6.53, 18.09], [3.61, 2.63, 18.08], [2.64, 5.43, 18.06], [6.44, 2.12, 18.14], [5.47, 4.86, 18.11], [-4.98, 4.33, 18.1], [1.66, 8.19, 18.11], [-1.25, 1.04, 18.08], [4.21, 6.0, 12.27], [-6.24, 5.47, 12.33], [2.69, 9.07, 0.96], [-1.19, 2.48, 0.9], [-3.09, 5.72, 0.96], [2.67, 2.42, 0.91], [0.78, 5.79, 0.9], [6.46, 2.47, 0.9], [4.54, 5.81, 0.96], [-5.0, 4.68, 4.08], [0.72, 1.37, 4.0], [-1.14, 4.67, 3.97], [-3.06, 7.93, 4.02], [2.66, 4.64, 3.96], [0.73, 7.94, 3.99], [6.46, 4.65, 3.98], [-3.13, 3.59, 6.95], [-5.03, 6.92, 7.15], [0.8, 3.62, 7.03], [-1.19, 6.82, 7.11], [4.58, 3.55, 7.04], [2.6, 6.8, 7.08], [8.33, 3.45, 7.05], [-1.14, 2.42, 8.26], [-3.19, 5.87, 10.1], [2.67, 2.7, 10.22], [0.5, 5.68, 10.24], [6.43, 2.44, 10.15], [4.49, 5.78, 10.07], [2.47, 8.89, 10.19], [0.52, 1.46, 10.22], [-3.16, 3.44, 11.35]], "top_of_the_easiest_route_A": [[1.0, 1.16, 21.71], [-1.19, 4.04, 21.7], [-3.01, 7.75, 22.14], [2.37, 4.49, 21.7], [0.58, 7.6, 22.14], [6.54, 4.21, 22.14], [-4.98, 4.33, 21.5], [-1.14, 2.09, 23.43], [-3.08, 5.34, 23.52], [2.66, 2.15, 23.44], [0.7, 5.42, 23.44], [6.45, 2.12, 23.49], [4.48, 5.47, 23.52], [2.72, 8.74, 23.53], [-2.5, 2.22, 19.36], [-6.32, 5.46, 19.35], [0.31, 1.66, 19.23], [-0.45, 4.38, 19.2], [-3.35, 4.91, 19.34], [3.21, 0.94, 19.36], [2.29, 3.66, 19.22], [-1.45, 7.04, 19.39], [5.09, 3.2, 19.42], [4.21, 5.91, 19.36], [1.45, 6.53, 19.36], [8.03, 2.76, 19.42], [-0.89, 2.81, 20.39], [-4.71, 5.87, 20.61], [1.9, 2.04, 20.4], [1.16, 4.83, 20.39], [-1.69, 5.34, 20.52], [4.81, 1.48, 20.46], [3.75, 4.26, 20.56], [0.18, 7.63, 20.46], [6.7, 3.86, 20.46], [-3.79, 3.32, 20.61], [3.06, 7.09, 20.62], [0.1, 0.09, 20.56], [8.43, 3.16, 22.92], [-3.13, 3.18, 22.68], [-4.91, 6.49, 22.68], [0.74, 3.22, 22.9], [-1.25, 6.49, 22.94], [4.56, 3.31, 22.92], [2.63, 6.59, 22.68], [-4.92, 6.86, 0.05], [0.77, 3.59, 0.17], [-1.16, 6.84, 0.21], [4.54, 3.64, 0.19], [2.68, 6.93, 0.06], [8.44, 3.6, 0.19], [-3.08, 3.58, 0.05], [0.76, 1.41, 1.65], [-1.13, 4.69, 1.65], [-3.04, 7.97, 1.66], [2.67, 4.68, 1.64], [0.79, 8.0, 1.65], [6.46, 4.71, 1.67], [-4.94, 4.7, 1.73], [-3.05, 5.8, 3.25], [2.68, 2.5, 3.22], [0.79, 5.8, 3.22], [6.49, 2.51, 3.23], [4.59, 5.84, 3.25], [2.69, 9.11, 3.25], [-1.14, 2.51, 3.22], [-4.98, 6.95, 4.81], [0.78, 3.61, 4.75], [-1.13, 6.89, 4.73], [4.61, 3.62, 4.76], [2.68, 6.89, 4.75], [8.39, 3.61, 4.76], [-3.02, 3.61, 4.78], [-1.12, 4.65, 6.36], [-3.06, 8.04, 6.32], [2.72, 4.71, 6.29], [0.77, 7.97, 6.29], [6.58, 4.76, 6.4], [-4.96, 4.76, 6.37], [0.66, 1.48, 6.42], [-3.06, 5.88, 7.77], [2.71, 2.62, 7.91], [0.75, 5.84, 7.8], [6.48, 2.49, 7.85], [4.6, 5.8, 7.85], [2.65, 9.07, 7.87], [-1.43, 2.58, 10.67], [0.75, 3.71, 9.34], [-1.23, 6.97, 9.38], [4.64, 3.67, 9.46], [2.64, 6.82, 9.41], [8.34, 3.63, 9.33], [-2.94, 3.81, 9.32], [-5.18, 7.15, 9.49], [-0.1, 5.61, 12.04], [4.61, 1.57, 11.18], [2.36, 3.7, 12.18], [0.57, 7.92, 11.14], [6.48, 4.29, 11.4], [-4.88, 4.76, 10.49], [0.4, 1.59, 12.32], [-4.8, 5.96, 13.26], [-0.76, 2.54, 13.26], [-1.64, 5.38, 13.08], [4.78, 1.57, 12.98], [1.9, 2.21, 13.16], [1.11, 4.77, 13.04], [0.18, 7.5, 12.91], [3.76, 4.45, 13.07], [3.07, 7.13, 13.09], [0.23, -0.02, 13.14], [6.69, 3.82, 13.11], [-3.85, 3.17, 13.26], [-4.94, 4.35, 14.51], [-1.27, 0.97, 14.37], [-2.15, 3.73, 14.15], [-3.09, 6.5, 14.13], [1.73, 0.51, 14.52], [0.68, 3.26, 14.47], [-0.23, 6.01, 14.46], [3.64, 2.62, 14.34], [2.59, 5.48, 14.45], [1.59, 8.15, 14.36], [6.42, 2.07, 14.16], [5.48, 4.8, 14.4], [-3.36, 4.87, 15.55], [0.38, 1.57, 15.63], [-0.58, 4.33, 15.59], [-1.51, 7.08, 15.53], [3.32, 1.01, 15.58], [2.33, 3.78, 15.59], [1.35, 6.56, 15.63], [5.17, 3.18, 15.57], [4.19, 5.96, 15.64], [-6.28, 5.44, 15.64], [7.98, 2.66, 15.57], [-2.48, 2.11, 15.57], [-3.74, 3.2, 16.84], [0.09, -0.07, 16.86], [-0.89, 2.67, 16.82], [-1.85, 5.41, 16.78], [-4.63, 5.97, 16.85], [2.01, 2.13, 16.84], [1.05, 4.91, 16.83], [4.86, 1.55, 16.82], [3.89, 4.34, 16.85], [2.93, 7.1, 16.87], [0.11, 7.65, 16.85], [6.72, 3.75, 16.85], [-2.15, 3.8, 18.05], [1.66, 0.47, 18.06], [0.71, 3.23, 18.0], [-0.2, 6.02, 18.07], [-3.06, 6.52, 18.1], [3.61, 2.62, 18.08], [2.65, 5.43, 18.07], [6.43, 2.12, 18.15], [5.47, 4.85, 18.11], [-4.99, 4.33, 18.1], [1.66, 8.2, 18.12], [-1.25, 1.04, 18.07], [4.3, 6.02, 12.26], [-6.21, 5.45, 12.32], [2.72, 9.1, 0.95], [-1.18, 2.5, 0.89], [-3.06, 5.75, 0.95], [2.68, 2.45, 0.9], [0.8, 5.81, 0.9], [6.48, 2.5, 0.9], [4.56, 5.84, 0.95], [-4.94, 4.73, 4.06], [0.75, 1.43, 3.97], [-1.12, 4.71, 3.97], [-3.04, 8.0, 3.98], [2.7, 4.69, 3.95], [0.78, 8.0, 3.96], [6.49, 4.72, 3.99], [-3.06, 3.68, 7.04], [-5.0, 6.99, 7.11], [0.84, 3.68, 7.0], [-1.15, 6.9, 6.99], [4.63, 3.62, 7.04], [2.7, 6.88, 7.03], [8.38, 3.51, 7.01], [-1.08, 2.49, 8.28], [-3.23, 6.13, 9.97], [2.73, 2.77, 10.19], [0.64, 5.89, 10.02], [6.5, 2.5, 10.1], [4.67, 5.84, 10.11], [2.53, 8.98, 10.17], [0.49, 1.62, 10.2], [-2.06, 4.59, 11.4]]}, "notes_on_the_results": {"doubts": ["For the Ni interstitial, in the perfect crystal: its route in any direction passes a form with an atom on another element's site, and such routes weren't sought systematically."]}, "run_times": ["search for forms and paths on the learned potential PET-MAD (193 atoms): 15,934 s on 16 vCPUs (AMD EPYC).", "r²SCAN relaxations of forms, paths and saddles in the DFT code, 36 runs (97 to 193 atoms): 165 to 4,263 s each on 8 vCPUs (AMD EPYC, AMD EPYC 9755, Intel Xeon, Intel Xeon 6975P-C).", "search for forms and paths on the learned potential PET-MAD, 10 runs (97 to 193 atoms): 4 to 3,344 s each on 8 vCPUs (AMD EPYC, Intel Xeon).", "r²SCAN single point, with a search for lower electronic states, in the DFT code, 16 runs (193 atoms): 49 to 85 s each on one H100.", "PBEsol stresses of the perfect crystal, for its lattice, in the DFT code (3 atoms): 6 s on 16 vCPUs (AMD EPYC).", "PBEsol single point, with a search for lower electronic states, in the DFT code, 3 runs (193 atoms): 27 to 30 s each on one H100.", "RPBE stresses of the perfect crystal, for its lattice, in the DFT code (3 atoms): 6 s on 16 vCPUs (AMD EPYC).", "RPBE single point, with a search for lower electronic states, in the DFT code, 3 runs (193 atoms): 28 to 31 s each on one H100.", "r²SCAN single point, with a search for lower electronic states, in the DFT code (192 atoms): 2,905 s on 16 vCPUs (Intel Xeon).", "PBEsol single point, with a search for lower electronic states, in the DFT code (192 atoms): 365 s on 16 vCPUs (AMD EPYC).", "RPBE single point, with a search for lower electronic states, in the DFT code (192 atoms): 1,283 s on 16 vCPUs (Intel Xeon).", "r²SCAN single point, with a search for lower electronic states, in the DFT code, 8 runs (96 to 97 atoms): 393 to 501 s each on 8 vCPUs (AMD EPYC).", "PBEsol single point, with a search for lower electronic states, in the DFT code, 3 runs (96 to 97 atoms): 176 to 255 s each on 8 vCPUs (AMD EPYC).", "RPBE single point, with a search for lower electronic states, in the DFT code, 3 runs (96 to 97 atoms): 290 to 334 s each on 8 vCPUs (AMD EPYC)."]}